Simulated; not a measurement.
{"reaction": "Mo(CH2CHCH2)Cp(CO)2 + SiH(CH3)3 → MoHCp(CO)2 + Si(CH2CHCH2)(CH3)3", "what": "Exchange of ligands in the gas: CH2CHCH2 on Mo changes places with H on the Si of SiH(CH3)3.", "abbreviations": {"Cp": "cyclopentadienyl, C5H5", "CH2CHCH2": "allyl"}, "about": "One reaction of two uncharged molecules in the gas. The first is a precursor for atomic layer or chemical vapour deposition, a fragment of one or the product of its earlier exchanges, and the other a co-reactant, etchant, by-product or radical that it may meet. Such reactions run where doses overlap, and are only analogues of those on a surface. The reaction was listed by rule, so the same pair may react faster in another way, and its molecules may never have been made. Each is taken as a monomer, though some, such as BH3 and many of Al's, dimerise. Formulas show which atoms are joined, and no multiple bonds.", "method": {"program": "PySCF 2.15.1, in Gaussian basis sets with density fitting. Elements beyond Kr have scalar-relativistic core potentials, and lighter ones no relativity.", "search": "The learned potential OrbMol-v2 searched each molecule's shapes, conformers and spins. It sought the path from random guesses with the bonds half made, and by drawing the free molecules together, and followed each saddle down on both sides. Isomers of one complex are taken to interconvert freely.", "structures": "The lowest few forms of each molecule and the lowest path's saddles were relaxed in ωB97X-D3(BJ), in def2-TZVP with def2-SVP on C and H. So were that path's intermediates, and the reactants' complex and the deepest one where the potential binds them by over 34 kJ/mol, in one whole spin. That functional also gave the harmonic vibrations (by finite differences), the dipoles, the Mayer bond orders and the Hirshfeld charges, whose free atoms are spherical, spin-restricted Hartree–Fock ones.", "energies": "Single points on those structures in def2-TZVPD, with no counterpoise correction. ωB97M-V is the main method, and each molecule has the spin that is lowest in it. Open shells are unrestricted, and so is a singlet saddle, pair's complex or molecule with a partly filled d shell, where ωB97X-D3(BJ) finds that lower. Those states were tested for stability only in that functional, from which the others start. The d⁰ molecules of Cr, Ru and Os were tested too, unless a doubt says otherwise, but are taken as open shells only where all four functionals prefer that by 8 kJ/mol or more, since exact exchange favours it. Other singlet molecules are restricted and untested. r²SCAN has no exact exchange, and usually puts barriers too low. Spin–orbit coupling is left out, but for the levels of free O, OH and halogen atoms, which are from separate first-order PBE0 runs in our DFT code.", "thermal_terms": "Ideal gases at 1 bar, of rigid rotors with unscaled harmonic vibrations, each in one conformer. The entropy of modes under about 100 cm⁻¹ is damped by Grimme's formula. All the methods share these terms.", "rates": "Transition-state theory from the free reactants over each saddle, with Eckart's tunnelling. That is in series with their meeting, as hard spheres 5 Å across, and with the products' parting, by detailed balance with such a meeting (or for a single product, with its falling apart at kT/h). They're forward rates, in the limit of high pressure, with any complex in a steady state. An error of 10 kJ/mol changes one eightfold at 300 °C. The shared entropies' error can be tenfold too, and isn't in the spread."}, "known_errors": ["Against measurements on small molecules, ωB97M-V missed three of our five marks. Its reaction enthalpies are off by 7 kJ/mol on average (8%) in 27 cases with no transition metal, which passed, and by 20 (24%) in 14 with one, which missed. Its 16 rates of abstraction are off threefold on average, which passed. Its 12 other rates are off twentyfold, and their changes between like cases by 106%, which missed. The worst are its only two of transition metals: Ti(NMe2)4 with NH3 is ten million times too slow, for no known reason, and Fe(CO)4 with H2, which changes spin, 20,000 times too fast. Its 20 activation energies are off by 7 kJ/mol (42%), which missed. In that order CCSD(T), which lacks that Ti case, is off by 6%, 16%, elevenfold, eightfold and 21%. Four more cases have no calculated rate. Nearly all the rates are of silanes and germanes, and none is of Mo, W, Ru, Rh or Ir, nor of an exchange between centres, a silylation, an addition to an oxo or a transfer of O.", "In 47 random cases with a rate, most of them small, a separate search from other random starts gave one over ten times higher in 1 (2%), by 300,000 times, and over ten times lower in 2.", "DFT refines only the potential's lowest saddle for a stage, unless that fails. "], "molecules": {"Mo(CH2CHCH2)Cp(CO)2": {"spin": "singlet", "reacting_bonds": ["Mo–C 2.20 Å, order 0.59; summed over that group's 3 donor atoms, 1.98"], "charges_e": ["Mo +0.38"], "dipole_D": 3.95, "symmetry_number": 1}, "SiH(CH3)3": {"spin": "singlet", "reacting_bonds": ["Si–H 1.49 Å, order 0.94"], "charges_e": ["Si +0.36"], "dipole_D": 0.64, "symmetry_number": 3}, "MoHCp(CO)2": {"spin": "singlet", "other_spins_over_it_kJ_mol": {"triplet": {"ωB97M-V": 9.6, "PW6B95-D3(BJ)": 25.3, "PBE0-D3(BJ)": 18.6, "r²SCAN-D4": 17.5}}, "reacting_bonds": ["Mo–H 1.67 Å, order 0.80"], "charges_e": ["Mo +0.36"], "dipole_D": 3.51, "symmetry_number": 1}, "Si(CH2CHCH2)(CH3)3": {"spin": "singlet", "reacting_bonds": ["Si–C 1.89 Å, order 1.03"], "charges_e": ["Si +0.39"], "dipole_D": 0.63, "symmetry_number": 1}}, "reaction_enthalpy_at_298_K_kJ_mol": {"ωB97M-V": 134.8, "PW6B95-D3(BJ)": 143.3, "PBE0-D3(BJ)": 143.6, "r²SCAN-D4": 144.8, "range": "10.0 kJ/mol, 7% of their mean size", "signs": "agree"}, "of_which_zero_point_kJ_mol": -7.3, "reaction_entropy_at_298_K_J_mol_K": 44.1, "ωB97M-V_reaction_free_energy_at_1_bar_kJ_mol": {"100 °C": 118.7, "200 °C": 114.7, "300 °C": 110.8, "400 °C": 106.9}, "paths": [{"whole_spin": "singlet", "tries": 160, "path": "The lowest found. A lower one may exist.", "stages": [{"saddle_between": "the reactants' complex and the products' complex, by descents on the potential, whose saddle is like this one", "imaginary_mode_cm-1": "166i", "enthalpy_over_the_free_reactants_at_298_K_kJ_mol": {"ωB97M-V": 166.0, "PW6B95-D3(BJ)": 165.6, "PBE0-D3(BJ)": 168.8, "r²SCAN-D4": 174.7, "range": "9.1 kJ/mol, 5% of their mean size", "signs": "agree"}, "of_which_zero_point_kJ_mol": 3.0, "entropy_at_298_K_J_mol_K": -187.7, "parting": ["Mo–C 2.41 Å, order 0.45; summed over that group's 3 donor atoms, 0.47", "Si–H 2.13 Å, order 0.17"], "forming": ["Mo–H 1.71 Å, order 0.71", "Si–C 2.13 Å, order 0.61"], "other_bonds_between_the_two": ["Mo–Si 2.85 Å, order 0.34"], "charge_on_the_first_reactants_atoms_e": 0.1, "structure_Å": "Mo 0.00 0.00 0.00; C 0.86 3.11 -2.13; H 1.54 2.26 -1.99; H 1.17 3.88 -2.85; C -0.31 3.19 -1.49; H -0.97 4.03 -1.71; C -0.82 2.21 -0.48; H -1.63 2.65 0.12; H -0.02 2.13 0.27; C 1.49 -0.89 1.47; H 1.19 -1.66 2.17; C 1.52 0.52 1.72; H 1.23 1.01 2.64; C 2.07 1.15 0.57; H 2.23 2.22 0.44; C 2.36 0.16 -0.41; H 2.79 0.33 -1.39; C 2.00 -1.11 0.15; H 2.14 -2.07 -0.33; C -0.67 -1.79 -0.44; O -0.98 -2.87 -0.66; C -1.55 -0.07 1.20; O -2.45 -0.15 1.92; C -3.05 -0.65 -1.74; H -3.36 -1.05 -0.76; H -2.49 -1.43 -2.27; H -3.97 -0.46 -2.32; Si -2.11 0.98 -1.64; H -0.26 -0.08 -1.69; C -3.56 2.13 -1.21; H -4.40 1.92 -1.88; H -3.31 3.19 -1.29; H -3.91 1.94 -0.18; C -1.66 1.37 -3.43; H -2.38 0.82 -4.06; H -1.75 2.44 -3.66; H -0.65 1.05 -3.71"}]}], "rates": {"°C": [100, 200, 300, 400], "log10_rate_constant_cm3_per_molecule_and_s": {"ωB97M-V": [-39.5, -34.5, -31.2, -28.8], "PW6B95-D3(BJ)": [-39.5, -34.4, -31.1, -28.8], "PBE0-D3(BJ)": [-39.9, -34.8, -31.4, -29.0], "r²SCAN-D4": [-40.7, -35.4, -31.9, -29.5], "range": [1.2, 1.0, 0.8, 0.7]}, "ωB97M-V_log10_chance_per_collision": [-30.0, -25.0, -21.7, -19.4], "ωB97M-V_limited_at_300_°C_by": "a saddle", "ωB97M-V_tunnelling_factor_at_the_highest_saddle": [1.0, 1.0, 1.0, 1.0]}, "run_times": ["search over shapes, conformers and spins, with the learned potential OrbMol-v2, 4 runs (14 to 23 atoms): 17 to 249 s each on 4 vCPUs (AMD EPYC, Intel Xeon).", "ωB97X-D3(BJ) relaxations and vibrations, and single points in four functionals, in PySCF, 3 runs (16 to 23 atoms): 797 to 6,035 s each on 8 vCPUs (AMD EPYC, Intel Xeon).", "ωB97X-D3(BJ) relaxations and vibrations, and single points in four functionals, in PySCF (14 atoms): 213 s on 4 vCPUs (AMD EPYC).", "search for a reaction's path, with the learned potential OrbMol-v2, 2 runs (37 atoms): 2,878 to 3,384 s each on 16 vCPUs (AMD EPYC).", "ωB97X-D3(BJ) saddle search and vibrations, and single points in four functionals, in PySCF (37 atoms): 8,175 s on 16 vCPUs (AMD EPYC).", "ωB97X-D3(BJ) relaxation of a complex, in PySCF (37 atoms): 8,649 s on 16 vCPUs (AMD EPYC)."]}